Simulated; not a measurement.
{"material": "Pm-3m PdCu₃(100) on P-3m1 HfS₂(0001)", "family": "metals on semiconductors and insulators", "design": {"substrate": "HfS2", "film": "PdCu3", "fit": 1}, "method": "One abrupt interface between two stoichiometric slabs in vacuum, at 0 K, with the film strained to the substrate. Each crystal was relaxed beforehand in r²SCAN+rVV10 in VASP. The learned potential PET-MAD ranked its faces and endings, and with D3 chose the arrangement, and but for a ferromagnet set the film's thinning and inner displacements and each slab's far face, which DFT holds as they are. r²SCAN+rVV10 in our DFT code (PAW, 480 eV, dipole correction) relaxed up to 6 Å on each side of the interface, and the same atoms of each slab alone, for up to three pairs of endings. The values are those of the pair with the highest work of separation less what its two cuts cost in the potential. Band edges are those of the unstrained bulk crystals in HSE06, plus any spin–orbit shift from r²SCAN in VASP, lined up by the atoms' potentials in each slab's middle, and followed to the interface along any field there.", "check_against_measurements": {"summary": "The barriers were compared with published measurements on 249 pairs, whatever face was measured and with a pair's two barriers related by its measured gap, and were 0.45 eV off for electrons and 0.53 for holes (root mean square), with the largest misses on wide gaps. Their differences between two substrates under one metal beat predicting none, though for electrons only narrowly without the gaps of over 5 eV, but those between two metals on one substrate didn't: they were 0.44 eV off against 0.38, though 70% of those measured at 0.2 eV or more had the right sign. The works were compared with those of 62 pairs, mostly from liquid drops on ceramics or glass and then raised by 28% (the median by which the solid metals' calculated surface energies exceed their liquids' measured surface tensions), and were 0.76 J/m² too high on average, most of all on nitrides, SiC and diamond, and their differences were worse than predicting none (1.04 against 0.54 J/m²). The dipole is unchecked. Where two metals' barriers were calculated to differ by 0.65 eV or more, the measured difference was typically a third of that, so a ranking of metals is the calculation's, and may not hold in real contacts. The 25 electron barriers that were calculated at 0.6 eV or less, with 1.5 eV or more for holes, were 0.5 eV too low on average. About a fifth of the library was added after this comparison: most of its magnets, ordered alloys and semimetals, every crystal of over 24 atoms, and those with Pr, Nd or a noble gas. Eleven electron barriers with those metals, seven of them Cr's, were then 0.77 eV off, or 0.43 without Cr on BN, which was 2.2 eV too low. Three more were stopped unfinished.", "properties": {"electron barrier": {"bar": "missed, with an error in a change of substrate of 0.63 eV, against a bar of 0.40 and 1.31 for predicting no change", "least_change_taken_as_resolved": "0.65 eV"}, "hole barrier": {"bar": "missed, with an error in a change of substrate of 0.80 eV, against a bar of 0.40 and 1.71 for predicting no change", "least_change_taken_as_resolved": "0.8 eV"}}, "failed": {"a barrier's change between two metals on one substrate": "an error of 0.44 eV, against a bar of 0.40 and 0.38 for predicting no change", "work of separation": "an error in a change of 1.04 J/m², against a bar of 0.45 and 0.54 for predicting no change"}}, "known_limit": "Against measurements of liquid metals on crystals with a gap, this method's works of separation did worse than predicting no change. They are those of ideal, clean faces, and can be many times the measured ones, above all on diamond, SiC and nitrides. Where a line on other endings gives only their values, their warnings weren't printed. Such an ending may have a field, charge in its bands, next to no gap or rearranged atoms, as about half of those in a test of junctions did.", "warnings": ["Nothing tests whether the two crystals would react, or whether this interface could be grown. Other faces, endings or oxygen contents can give very different values."], "caution": "Some of these results are doubtful; see the notes after them.", "substrate": {"formula": "HfS2", "space_group": "P-3m1", "lattice_lengths_A": [3.63, 3.63, 5.885], "face": "(0001)", "cells_in_the_ending": 1, "outer_planes_before_relaxing": "S, Hf at 1.4 Å, S at 2.9 Å", "hse06_gap_eV": 1.85, "spin_orbit_coupling_included": true, "bare_ionisation_energy_eV": 6.81, "bare_electron_affinity_eV": 4.96}, "film": {"formula": "PdCu3", "space_group": "Pm-3m", "lattice_lengths_A": [3.665, 3.665, 3.665], "face": "(100)", "cells_in_the_ending": 1, "outer_planes_before_relaxing": "PdCu, Cu₂ at 1.8 Å", "bare_work_function_eV": 4.94}, "fit": "5 cells of PdCu₃(100) on 6 of HfS₂(0001), with [010] along [11-20], in 68.5 Å² and 152 atoms; the film is strained by +2.9% and −1.0% in the plane and −0.9% along its normal", "values": {"electron_barrier_eV": 0.27, "hole_barrier_eV": 1.58, "work_of_separation_J_per_m2": 1.17, "shortest_distance_across_A": 2.31, "interface_dipole_eV": -0.28}, "standard_errors": {"work_of_separation_J_per_m2": 0.01, "electron_barrier_eV": 0.2, "hole_barrier_eV": 0.2, "interface_dipole_eV": 0.15, "shortest_distance_across_A": 0.04}, "definitions": {"electron_barrier_eV": "The substrate's conduction edge less the Fermi level.", "hole_barrier_eV": "The Fermi level less the substrate's valence edge.", "work_of_separation_J_per_m2": "The energy to part the interface into two relaxed slabs, with the film still strained.", "shortest_distance_across_A": "The shortest distance between an atom of the substrate and one of the film.", "interface_dipole_eV": "How far joining raises the film's levels against the substrate's, from where a common vacuum level puts them.", "standard_errors": "Rough allowances for tied endings, a field in a slab or charge in r²SCAN's bands. They aren't statistical, and leave out the method's own error."}, "search": ["the learned potential PET-MAD, with D3's dispersion, relaxed 32 placings of 2 pairs of endings, and has a work of separation of 1.37 J/m² for this one", "HfS₂ ends, before relaxing and in one cell of its face, in S, Hf at 1.4 Å, S at 2.9 Å", "PdCu₃ ends, before relaxing and in one cell of its face, in PdCu, Cu₂ at 1.8 Å"], "other_endings": ["in the same DFT with PdCu₃ ending in Cu₂, PdCu at 1.8 Å, which ranks 0.01 J/m² behind: electron barrier 0.24 eV, hole barrier 1.61 eV, dipole −0.57 eV and work of separation 1.16 J/m²", "another pair of endings ties with the first, in this ranking or in the potential's alone, so its values could have come first"], "bonding": "shortest distance across 2.31 Å (Cu–S, the film's atom first); contacts within 1.17 times their covalent radii and 0.7 Å of both atoms' shortest: Cu–S 5.8 per nm² at 2.31–2.58 Å, Pd–S 8.8 per nm² at 2.36–2.68 Å", "structure": {"cell_A": [[3.63, 0.0, 0.0], [0.0, 18.861, 0.0], [0.0, 0.0, 50.4]], "symbols": "S Hf S S Hf S S Hf S S Hf S S Hf S S Hf S S Hf S S Hf S S Hf S S Hf S S Hf S S Hf S S Hf S S Hf S S Hf S S Hf S S Hf S S Hf S S Hf S S Hf S S Hf S S Hf S S Hf S S Hf S Cu Cu Pd Cu Cu Cu Pd Cu Cu Cu Pd Cu Cu Cu Pd Cu Cu Cu Pd Cu Cu Cu Pd Cu Cu Cu Pd Cu Cu Cu Pd Cu Cu Cu Pd Cu Cu Cu Pd Cu Cu Cu Pd Cu Cu Cu Pd Cu Cu Cu Pd Cu Cu Cu Pd Cu Cu Cu Pd Cu Cu Cu Pd Cu Cu Cu Pd Cu Cu Cu Pd Cu Cu Cu Pd Cu Cu Cu Pd Cu", "substrate_atoms": 72, "positions_from_the_learned_potential_A": [[1.81, 1.04, 7.65], [3.62, 18.85, 9.08], [3.63, 2.09, 10.52], [1.81, 1.05, 13.53], [0.0, 0.0, 14.96], [-0.0, 2.1, 16.4], [1.81, 1.05, 19.41], [0.0, 0.0, 20.85], [-0.0, 2.1, 22.28], [1.82, 1.04, 25.27], [0.0, 18.86, 26.68], [3.62, 2.11, 28.17], [3.63, 4.18, 7.65], [1.81, 3.13, 9.08], [1.81, 5.23, 10.52], [3.63, 4.19, 13.53], [1.81, 3.14, 14.96], [1.81, 5.24, 16.4], [3.63, 4.19, 19.41], [1.81, 3.14, 20.85], [1.81, 5.24, 22.28], [3.62, 4.14, 25.22], [1.81, 3.16, 26.67], [1.82, 5.3, 28.09], [1.81, 7.33, 7.65], [3.62, 6.27, 9.08], [3.63, 8.38, 10.52], [1.81, 7.33, 13.53], [-0.0, 6.29, 14.96], [-0.0, 8.38, 16.4], [1.81, 7.33, 19.41], [-0.0, 6.29, 20.85], [-0.0, 8.38, 22.28], [1.82, 7.3, 25.13], [0.01, 6.29, 26.56], [0.02, 8.4, 27.99], [3.63, 10.47, 7.65], [1.81, 9.42, 9.08], [1.81, 11.52, 10.52], [3.63, 10.48, 13.53], [1.81, 9.43, 14.96], [1.81, 11.53, 16.4], [3.63, 10.48, 19.41], [1.81, 9.43, 20.85], [1.81, 11.53, 22.28], [0.01, 10.51, 25.13], [1.83, 9.42, 26.5], [1.82, 11.45, 28.04], [1.81, 13.61, 7.65], [3.62, 12.56, 9.08], [3.63, 14.66, 10.52], [1.81, 13.62, 13.53], [-0.0, 12.57, 14.96], [-0.0, 14.67, 16.4], [1.81, 13.62, 19.41], [-0.0, 12.57, 20.85], [-0.0, 14.67, 22.28], [1.81, 13.65, 25.24], [3.63, 12.55, 26.61], [3.57, 14.61, 28.17], [3.63, 16.76, 7.65], [1.81, 15.7, 9.08], [1.81, 17.81, 10.52], [3.63, 16.77, 13.53], [1.81, 15.72, 14.96], [1.81, 17.81, 16.4], [3.63, 16.77, 19.41], [1.81, 15.72, 20.85], [1.81, 17.81, 22.28], [3.6, 16.75, 25.3], [1.77, 15.7, 26.72], [1.83, 17.83, 28.18], [0.88, 13.8, 42.73], [2.69, 15.69, 42.75], [0.88, 15.69, 41.0], [2.69, 13.8, 40.99], [0.88, 13.8, 39.19], [2.7, 15.69, 39.19], [0.88, 15.69, 37.4], [2.7, 13.8, 37.4], [0.88, 13.8, 35.59], [2.7, 15.69, 35.59], [0.88, 15.7, 33.8], [2.7, 13.81, 33.81], [0.9, 13.81, 32.02], [2.69, 15.71, 32.0], [0.88, 15.68, 30.15], [2.71, 13.8, 30.33], [0.88, 10.03, 42.73], [2.69, 11.91, 42.75], [0.88, 11.92, 41.0], [2.69, 10.03, 40.99], [0.88, 10.03, 39.19], [2.7, 11.91, 39.19], [0.88, 11.92, 37.4], [2.7, 10.03, 37.4], [0.88, 10.03, 35.59], [2.7, 11.92, 35.59], [0.89, 11.92, 33.8], [2.69, 10.03, 33.81], [0.87, 10.03, 32.03], [2.72, 11.93, 32.01], [0.91, 11.92, 30.19], [2.69, 10.03, 30.34], [0.88, 6.26, 42.73], [2.69, 8.14, 42.75], [0.88, 8.14, 41.0], [2.69, 6.26, 40.99], [0.88, 6.26, 39.19], [2.7, 8.14, 39.19], [0.88, 8.14, 37.4], [2.7, 6.26, 37.4], [0.88, 6.26, 35.59], [2.7, 8.14, 35.59], [0.87, 8.14, 33.8], [2.7, 6.25, 33.81], [0.87, 6.26, 32.02], [2.66, 8.13, 32.01], [0.83, 8.16, 30.2], [2.69, 6.26, 30.31], [0.88, 2.48, 42.73], [2.69, 4.37, 42.75], [0.88, 4.37, 41.0], [2.69, 2.48, 40.99], [0.88, 2.49, 39.19], [2.7, 4.37, 39.19], [0.88, 4.37, 37.4], [2.7, 2.49, 37.4], [0.88, 2.49, 35.59], [2.7, 4.37, 35.59], [0.89, 4.37, 33.79], [2.7, 2.48, 33.81], [0.9, 2.48, 32.0], [2.72, 4.35, 32.0], [0.92, 4.38, 30.18], [2.71, 2.49, 30.32], [0.88, 17.57, 42.73], [2.69, 0.6, 42.75], [0.88, 0.6, 41.0], [2.69, 17.57, 40.99], [0.88, 17.57, 39.19], [2.7, 0.6, 39.19], [0.88, 0.6, 37.4], [2.7, 17.58, 37.4], [0.88, 17.58, 35.59], [2.7, 0.6, 35.59], [0.88, 0.6, 33.79], [2.69, 17.58, 33.81], [0.87, 17.58, 32.0], [2.69, 0.6, 31.99], [0.86, 0.59, 30.12], [2.68, 17.57, 30.33]], "relaxed_positions_A": [[1.81, 1.04, 7.65], [3.62, 18.85, 9.08], [3.63, 2.09, 10.52], [1.81, 1.05, 13.53], [0.0, 0.0, 14.96], [0.0, 2.1, 16.4], [1.81, 1.05, 19.41], [0.0, 0.0, 20.85], [0.0, 2.1, 22.28], [1.82, 1.04, 25.28], [0.02, 18.85, 26.71], [3.6, 2.13, 28.18], [3.63, 4.18, 7.65], [1.81, 3.13, 9.08], [1.81, 5.23, 10.52], [3.63, 4.19, 13.53], [1.81, 3.14, 14.96], [1.81, 5.24, 16.4], [3.63, 4.19, 19.41], [1.81, 3.14, 20.85], [1.81, 5.24, 22.28], [3.62, 4.14, 25.21], [1.8, 3.15, 26.66], [1.82, 5.3, 28.08], [1.81, 7.33, 7.65], [3.62, 6.27, 9.08], [3.63, 8.38, 10.52], [1.81, 7.33, 13.53], [0.0, 6.29, 14.96], [0.0, 8.38, 16.4], [1.81, 7.33, 19.41], [0.0, 6.29, 20.85], [0.0, 8.38, 22.28], [1.82, 7.3, 25.11], [0.0, 6.29, 26.54], [0.03, 8.38, 27.99], [3.63, 10.47, 7.65], [1.81, 9.42, 9.08], [1.81, 11.52, 10.52], [3.63, 10.48, 13.53], [1.81, 9.43, 14.96], [1.81, 11.53, 16.4], [3.63, 10.48, 19.41], [1.81, 9.43, 20.85], [1.81, 11.53, 22.28], [0.01, 10.5, 25.12], [1.83, 9.41, 26.51], [1.82, 11.44, 28.06], [1.81, 13.61, 7.65], [3.62, 12.56, 9.08], [3.63, 14.66, 10.52], [1.81, 13.62, 13.53], [0.0, 12.57, 14.96], [0.0, 14.67, 16.4], [1.81, 13.62, 19.41], [0.0, 12.57, 20.85], [0.0, 14.67, 22.28], [1.81, 13.65, 25.24], [3.63, 12.54, 26.63], [3.56, 14.6, 28.18], [3.63, 16.76, 7.65], [1.81, 15.7, 9.08], [1.81, 17.81, 10.52], [3.63, 16.77, 13.53], [1.81, 15.72, 14.96], [1.81, 17.81, 16.4], [3.63, 16.77, 19.41], [1.81, 15.72, 20.85], [1.81, 17.81, 22.28], [3.59, 16.76, 25.31], [1.76, 15.69, 26.73], [1.84, 17.83, 28.21], [0.88, 13.8, 42.77], [2.69, 15.68, 42.8], [0.88, 15.68, 41.04], [2.69, 13.8, 41.03], [0.87, 13.8, 39.23], [2.7, 15.68, 39.23], [0.88, 15.69, 37.45], [2.7, 13.8, 37.45], [0.88, 13.8, 35.63], [2.7, 15.69, 35.63], [0.88, 15.69, 33.83], [2.7, 13.81, 33.84], [0.9, 13.8, 32.04], [2.7, 15.7, 32.02], [0.89, 15.67, 30.16], [2.73, 13.8, 30.34], [0.88, 10.03, 42.77], [2.69, 11.91, 42.8], [0.88, 11.91, 41.04], [2.69, 10.03, 41.03], [0.87, 10.03, 39.23], [2.7, 11.91, 39.23], [0.88, 11.91, 37.45], [2.7, 10.03, 37.45], [0.88, 10.03, 35.63], [2.7, 11.91, 35.63], [0.89, 11.92, 33.84], [2.69, 10.03, 33.84], [0.87, 10.03, 32.06], [2.72, 11.93, 32.03], [0.91, 11.91, 30.19], [2.68, 10.03, 30.37], [0.88, 6.25, 42.77], [2.69, 8.14, 42.8], [0.88, 8.14, 41.04], [2.69, 6.25, 41.03], [0.87, 6.25, 39.23], [2.7, 8.14, 39.23], [0.88, 8.14, 37.45], [2.7, 6.25, 37.45], [0.88, 6.25, 35.63], [2.7, 8.14, 35.63], [0.87, 8.13, 33.83], [2.7, 6.25, 33.84], [0.88, 6.25, 32.03], [2.66, 8.13, 32.03], [0.82, 8.17, 30.21], [2.69, 6.26, 30.32], [0.88, 2.48, 42.77], [2.69, 4.36, 42.8], [0.88, 4.37, 41.04], [2.69, 2.48, 41.03], [0.87, 2.48, 39.23], [2.7, 4.37, 39.23], [0.88, 4.37, 37.45], [2.7, 2.48, 37.45], [0.88, 2.48, 35.63], [2.7, 4.37, 35.63], [0.89, 4.36, 33.82], [2.7, 2.48, 33.83], [0.9, 2.47, 32.02], [2.73, 4.35, 32.02], [0.93, 4.38, 30.17], [2.73, 2.48, 30.32], [0.88, 17.57, 42.77], [2.69, 0.59, 42.8], [0.88, 0.6, 41.04], [2.69, 17.57, 41.03], [0.87, 17.57, 39.23], [2.7, 0.59, 39.23], [0.88, 0.6, 37.45], [2.7, 17.57, 37.45], [0.88, 17.57, 35.63], [2.7, 0.6, 35.63], [0.88, 0.6, 33.82], [2.69, 17.58, 33.84], [0.87, 17.57, 32.03], [2.69, 0.6, 32.01], [0.85, 0.57, 30.12], [2.67, 17.56, 30.35]], "largest_force_eV_per_A": 0.027}, "notes_on_the_results": {"warnings": ["The Fermi level has reached r²SCAN's own conduction band, whose carriers hold it back, so the barriers are less sure. The edges are read just behind the relaxed atoms."]}, "run_times": ["structure search with the learned potential PET-MAD and D3 (152 atoms): 216 s on 16 vCPUs (AMD EPYC).", "r²SCAN+rVV10 potentials and edges of a bulk crystal in our DFT code (3 atoms): 5 s on 16 vCPUs (AMD EPYC).", "HSE06 band edges of a bulk crystal in our DFT code (3 atoms): 8 s on 16 vCPUs (AMD EPYC).", "r²SCAN+rVV10 relaxation of a slab in our DFT code, 5 runs (72 to 152 atoms): 40 to 894 s each on 16 vCPUs (AMD EPYC).", "r²SCAN+rVV10 single point of a slab in our DFT code, 2 runs (152 atoms): 380 to 382 s each on 60 vCPUs (AMD EPYC).", "r²SCAN+rVV10 single point of a slab in our DFT code, 3 runs (72 to 80 atoms): 56 to 200 s each on 16 vCPUs (AMD EPYC)."]}